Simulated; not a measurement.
{"material": "P2₁2₁2₁ BaSiO₃(001) on C2/m Ga₂O₃(100)", "family": "junctions of semiconductors and insulators", "design": {"substrate": "Ga2O3", "film": "BaSiO3", "fit": 1}, "method": "One abrupt interface between two stoichiometric slabs in vacuum, at 0 K, with the film strained to the substrate. Indices are on the axes of each space group's standard setting. Each crystal was relaxed beforehand in r²SCAN+rVV10 in VASP. The learned potential PET-MAD ranked its faces and endings, and with D3 chose the arrangement, and but for magnetic metals and some other magnets set the film's thinning and inner displacements and each slab's far face, which DFT holds as they are. r²SCAN+rVV10 in our DFT code (PAW, 480 eV, dipole correction) relaxed up to 6 Å on each side of the interface, and the same atoms of each slab alone, for up to three pairs of endings. The values are those of the pair with the highest work of separation less the cost of its two cuts, which is the potential's less what the bare slabs gain in DFT. Band edges are those of the unstrained bulk crystals in HSE06, plus any spin–orbit shift from r²SCAN in VASP, lined up by the atoms' potentials in each slab's middle, and followed to the interface along any field there.", "check_against_measurements": {"summary": "The valence offsets were compared with published measurements on 103 pairs, whatever face was measured, and the conduction offsets on 40, many of them derived from measured gaps. They were 0.91 and 0.93 eV off (root mean square). Half of the valence offsets were within 0.38 eV, but 19 missed by over 1 eV, and the worst by 3.9 eV. Sorted afterwards, those with a face that is said to be made neutral by a partly filled plane, or with a warning of a field, did no better than predicting no change, and those with a gap of over 6 eV were about 1.2 eV off. The work and the dipole are unchecked. About a fifth of the library was added after this comparison: most of its magnets, ordered alloys and semimetals, every crystal of over 24 atoms, and those with Pr, Nd or a noble gas.", "properties": {"valence offset": {"bar": "missed, with a mean error in a change of 0.92 eV, against a bar of 0.35 and 1.76 for predicting no change", "least_change_taken_as_resolved": "0.95 eV"}, "conduction offset": {"bar": "missed, with a mean error in a change of 0.70 eV, against a bar of 0.35 and 1.42 for predicting no change", "least_change_taken_as_resolved": "0.95 eV"}}}, "known_limit": "Our DFT code often warns that a k-mesh, which is shifted off Γ, lacks the crystal's symmetry. For 107 bulk crystals with that warning, the HSE06 gaps were within 0.1 eV of VASP's. Its effect on the slabs is untested.", "warnings": ["Nothing tests how far the two crystals would react in time, or whether this interface could be grown. Other faces, endings or oxygen contents can give very different values."], "substrate": {"formula": "Ga2O3", "space_group": "C2/m", "lattice_lengths_A": [12.235, 3.04, 5.807], "face": "(100)", "cells_in_the_ending": 1, "outer_planes_before_relaxing": "GaO₂, Ga at 1.0 Å, O₂ at 2.1 Å", "on_the_relaxed_bare_face": "each element's outermost atom lies at a depth of 0.0 Å for O and 0.3 Å for Ga", "hse06_gap_eV": 4.17, "r2scan_rvv10_gap_without_spin_orbit_coupling_eV": 2.97, "spin_orbit_coupling_included": true, "bare_ionisation_energy_eV": 8.14, "bare_electron_affinity_eV": 3.97}, "film": {"formula": "BaSiO3", "space_group": "P2_12_12_1", "lattice_lengths_A": [4.569, 5.577, 12.419], "face": "(001)", "cells_in_the_ending": 1, "outer_planes_before_relaxing": "O, Ba at 0.3 Å, SiO at 1.0 Å, O at 1.5 Å", "on_the_relaxed_bare_face": "each element's outermost atom lies at a depth of 0.0 Å for O, 0.3 Å for Ba and 1.0 Å for Si", "note": "The lattice lengths are the unstrained crystal's, and the bare levels the strained film's.", "hse06_gap_eV": 6.46, "r2scan_rvv10_gap_without_spin_orbit_coupling_eV": 5.34, "spin_orbit_coupling_included": true, "bare_ionisation_energy_eV": 6.48, "bare_electron_affinity_eV": 0.02}, "fit": "2 cells of BaSiO₃(001) on 3 of Ga₂O₃(100), with [010] along [001], in 53.0 Å² and 180 atoms; the film is strained by +4.1% and −0.2% in the plane and −1.4% along its normal", "values": {"valence_offset_eV": -0.19, "conduction_offset_eV": 2.11, "work_of_separation_J_per_m2": 1.08, "shortest_distance_across_A": 1.93, "interface_dipole_eV": -1.85, "alignment": "straddling (type I), with the lower conduction edge in Ga₂O₃ and the higher valence edge in Ga₂O₃"}, "standard_errors": {}, "definitions": {"valence_offset_eV": "The film's valence edge less the substrate's.", "conduction_offset_eV": "The film's conduction edge less the substrate's.", "work_of_separation_J_per_m2": "The energy to part the interface into two relaxed slabs, with the film still strained.", "shortest_distance_across_A": "The shortest distance between an atom of the substrate and one of the film.", "interface_dipole_eV": "How far joining raises the film's levels against the substrate's, from where a common vacuum level puts them."}, "search": ["the learned potential PET-MAD, with D3's dispersion, relaxed 32 placings, and has a work of separation of 1.06 J/m² for this one", "Ga₂O₃ ends, before relaxing and in one cell of its face, in GaO₂, Ga at 1.0 Å, O₂ at 2.1 Å", "BaSiO₃ ends, before relaxing and in one cell of its face, in O, Ba at 0.3 Å, SiO at 1.0 Å, O at 1.5 Å", "BaSiO₃ is chiral, and the search may have laid it in either hand"], "other_endings": [], "bonding": "shortest distance across 1.93 Å (O–Ga, the film's atom first); contacts within 1.17 times their covalent radii and 0.7 Å of both atoms' shortest: O–Ga 3.8 per nm² at 1.93–1.95 Å, Ba–O 7.6 per nm² at 2.66–3.18 Å, Ba–Ga 1.9 per nm² at 3.57 Å", "structure": {"cell_A": [[0.0, 5.807, 0.0], [-9.119, 0.0, 0.0], [0.0, 0.0, 53.76]], "symbols": "O O Ga Ga O O Ga Ga O O O O Ga Ga O O Ga Ga O O O O Ga Ga O O Ga Ga O O O O Ga Ga O O Ga Ga O O O O Ga Ga O O Ga Ga O O O O Ga Ga O O Ga Ga O O O O Ga Ga O O Ga Ga O O O O Ga Ga O O Ga Ga O O O O Ga Ga O O Ga Ga O O O O Ga Ga O O Ga Ga O O O O Ga Ga O O Ga Ga O O O O Ga Ga O O Ga Ga O O O Ba O Si O O Si O Ba O O Ba O Si O O Si O Ba O O Ba O Si O O Si O Ba O O Ba O Si O O Si O Ba O O Ba O Si O O Si O Ba O O Ba O Si O O Si O Ba O", "substrate_atoms": 120, "positions_from_the_learned_potential_A": [[-4.56, 1.22, 6.81], [-4.56, 4.52, 6.83], [-6.08, 5.78, 7.09], [-4.56, 2.87, 7.69], [-6.08, 2.85, 8.75], [-6.08, 5.8, 8.98], [-4.56, 5.77, 9.99], [-3.04, 2.96, 10.7], [-4.56, 4.15, 10.84], [-4.56, 1.57, 10.9], [-6.08, 2.75, 12.72], [-3.04, 0.14, 12.81], [-4.56, 1.35, 12.89], [-6.08, 4.34, 13.7], [-4.56, 4.3, 14.74], [-4.56, 1.48, 14.82], [-6.08, 1.44, 15.86], [-4.56, 4.43, 16.67], [-6.08, 5.64, 16.75], [-6.08, 3.03, 16.84], [-4.56, 4.21, 18.66], [-4.56, 1.6, 18.75], [-6.08, 2.81, 18.83], [-4.56, 5.8, 19.64], [-6.08, 5.76, 20.68], [-6.08, 2.94, 20.76], [-4.56, 2.9, 21.8], [-3.04, 0.08, 22.61], [-4.56, 1.29, 22.69], [-4.56, 4.49, 22.78], [-6.1, 5.66, 24.6], [-3.02, 3.06, 24.67], [-4.56, 4.25, 24.74], [-6.13, 1.45, 25.54], [-4.55, 1.43, 26.47], [-4.55, 4.41, 26.65], [-6.07, 4.38, 27.67], [-4.56, 1.42, 28.32], [-5.96, 2.78, 28.62], [-5.99, 0.13, 28.69], [-1.52, 1.22, 6.81], [-1.52, 4.52, 6.83], [-3.04, 5.78, 7.09], [-1.52, 2.87, 7.69], [-3.04, 2.85, 8.75], [-3.04, 5.8, 8.98], [-1.52, 5.77, 9.99], [-0.0, 2.96, 10.7], [-1.52, 4.15, 10.84], [-1.52, 1.57, 10.9], [-3.04, 2.75, 12.72], [-0.0, 0.14, 12.81], [-1.52, 1.35, 12.89], [-3.04, 4.34, 13.7], [-1.52, 4.3, 14.74], [-1.52, 1.48, 14.82], [-3.04, 1.44, 15.86], [-1.52, 4.43, 16.67], [-3.04, 5.64, 16.75], [-3.04, 3.03, 16.84], [-1.52, 4.21, 18.66], [-1.52, 1.6, 18.75], [-3.04, 2.81, 18.83], [-1.52, 5.8, 19.64], [-3.04, 5.76, 20.68], [-3.04, 2.94, 20.76], [-1.52, 2.9, 21.8], [-0.0, 0.08, 22.61], [-1.52, 1.29, 22.69], [-1.52, 4.49, 22.78], [-3.01, 5.66, 24.59], [-0.0, 3.04, 24.73], [-1.51, 4.27, 24.77], [-2.98, 1.45, 25.54], [-1.54, 1.41, 26.7], [-1.52, 4.39, 26.71], [-3.05, 4.36, 27.7], [-1.56, 1.42, 28.73], [-3.15, 2.76, 28.67], [-3.13, 0.12, 28.72], [-7.6, 1.22, 6.81], [-7.6, 4.52, 6.83], [-0.0, 5.78, 7.09], [-7.6, 2.87, 7.69], [-0.0, 2.85, 8.75], [-0.0, 5.8, 8.98], [-7.6, 5.77, 9.99], [-6.08, 2.96, 10.7], [-7.6, 4.15, 10.84], [-7.6, 1.57, 10.9], [-9.12, 2.75, 12.72], [-6.08, 0.14, 12.81], [-7.6, 1.35, 12.89], [-9.12, 4.34, 13.7], [-7.6, 4.3, 14.74], [-7.6, 1.48, 14.82], [0.0, 1.44, 15.86], [-7.6, 4.43, 16.67], [-9.12, 5.64, 16.75], [0.0, 3.03, 16.84], [-7.6, 4.21, 18.66], [-7.6, 1.6, 18.75], [-9.12, 2.81, 18.83], [-7.6, 5.8, 19.64], [0.0, 5.76, 20.68], [0.0, 2.94, 20.76], [-7.6, 2.9, 21.8], [-6.08, 0.08, 22.61], [-7.6, 1.29, 22.69], [-7.6, 4.49, 22.78], [-0.0, 5.68, 24.63], [-6.1, 3.06, 24.68], [-7.62, 4.27, 24.76], [-0.0, 1.45, 25.68], [-7.58, 1.42, 26.69], [-7.61, 4.39, 26.7], [-0.0, 4.38, 27.74], [-7.55, 1.44, 28.69], [-0.02, 2.77, 28.7], [-9.12, 0.1, 28.83], [-4.57, 0.19, 46.95], [-2.39, 4.46, 46.68], [-4.6, 2.95, 46.26], [-4.88, 1.4, 45.96], [-1.96, 1.32, 45.58], [-4.24, 1.07, 44.43], [-2.62, 0.87, 44.13], [-2.35, 5.1, 43.9], [-4.67, 3.64, 43.29], [-2.26, 1.9, 42.95], [-4.51, 4.82, 40.96], [-2.15, 0.73, 40.64], [-4.48, 2.18, 40.1], [-4.2, 3.74, 39.81], [-2.58, 3.89, 39.44], [-4.86, 4.19, 38.35], [-1.92, 4.33, 37.98], [-2.2, 0.09, 37.7], [-4.43, 1.54, 37.15], [-2.23, 3.26, 36.83], [-4.54, 0.47, 34.65], [-2.4, 4.46, 34.51], [-4.59, 3.09, 33.85], [-4.84, 1.54, 33.5], [-1.94, 1.34, 33.32], [-4.11, 1.22, 32.0], [-2.49, 0.8, 31.83], [-2.4, 5.01, 31.8], [-4.64, 3.89, 30.89], [-1.77, 1.64, 30.67], [-0.01, 0.19, 46.95], [-6.94, 4.46, 46.68], [-0.04, 2.95, 46.26], [-0.32, 1.4, 45.96], [-6.52, 1.32, 45.58], [-8.8, 1.07, 44.43], [-7.18, 0.87, 44.13], [-6.9, 5.1, 43.9], [-0.11, 3.64, 43.29], [-6.82, 1.9, 42.95], [-9.07, 4.82, 40.96], [-6.71, 0.73, 40.64], [-9.04, 2.18, 40.1], [-8.76, 3.74, 39.81], [-7.14, 3.89, 39.44], [-0.3, 4.19, 38.35], [-6.48, 4.33, 37.98], [-6.76, 0.09, 37.7], [-8.99, 1.54, 37.15], [-6.79, 3.26, 36.83], [-0.1, 0.34, 34.96], [-6.91, 4.46, 34.49], [-9.07, 2.91, 33.95], [-0.34, 1.36, 33.75], [-6.44, 1.42, 33.09], [-8.78, 0.64, 32.43], [-7.25, 0.73, 31.83], [-6.81, 5.0, 31.69], [-0.09, 3.78, 31.15], [-7.3, 1.73, 30.59]], "relaxed_positions_A": [[-4.56, 1.22, 6.81], [-4.56, 4.52, 6.83], [-6.08, 5.78, 7.09], [-4.56, 2.87, 7.69], [-6.08, 2.85, 8.75], [-6.08, 5.8, 8.98], [-4.56, 5.77, 9.99], [-3.04, 2.96, 10.7], [-4.56, 4.15, 10.84], [-4.56, 1.57, 10.9], [-6.08, 2.75, 12.72], [-3.04, 0.14, 12.81], [-4.56, 1.35, 12.89], [-6.08, 4.34, 13.7], [-4.56, 4.3, 14.74], [-4.56, 1.48, 14.82], [-6.08, 1.44, 15.86], [-4.56, 4.43, 16.67], [-6.08, 5.64, 16.75], [-6.08, 3.03, 16.84], [-4.56, 4.21, 18.66], [-4.56, 1.6, 18.75], [-6.08, 2.81, 18.83], [-4.56, 5.8, 19.64], [-6.08, 5.76, 20.68], [-6.08, 2.94, 20.76], [-4.56, 2.9, 21.8], [-3.04, 0.08, 22.61], [-4.56, 1.29, 22.69], [-4.56, 4.49, 22.78], [-6.1, 5.66, 24.59], [-3.02, 3.06, 24.67], [-4.56, 4.25, 24.74], [-6.14, 1.45, 25.54], [-4.56, 1.42, 26.47], [-4.55, 4.4, 26.64], [-6.07, 4.37, 27.67], [-4.56, 1.41, 28.32], [-5.96, 2.78, 28.61], [-5.99, 0.13, 28.68], [-1.52, 1.22, 6.81], [-1.52, 4.52, 6.83], [-3.04, 5.78, 7.09], [-1.52, 2.87, 7.69], [-3.04, 2.85, 8.75], [-3.04, 5.8, 8.98], [-1.52, 5.77, 9.99], [-0.0, 2.96, 10.7], [-1.52, 4.15, 10.84], [-1.52, 1.57, 10.9], [-3.04, 2.75, 12.72], [0.0, 0.14, 12.81], [-1.52, 1.35, 12.89], [-3.04, 4.34, 13.7], [-1.52, 4.3, 14.74], [-1.52, 1.48, 14.82], [-3.04, 1.44, 15.86], [-1.52, 4.43, 16.67], [-3.04, 5.64, 16.75], [-3.04, 3.03, 16.84], [-1.52, 4.21, 18.66], [-1.52, 1.6, 18.75], [-3.04, 2.81, 18.83], [-1.52, 5.8, 19.64], [-3.04, 5.76, 20.68], [-3.04, 2.94, 20.76], [-1.52, 2.9, 21.8], [0.0, 0.08, 22.61], [-1.52, 1.29, 22.69], [-1.52, 4.49, 22.78], [-3.02, 5.66, 24.59], [-0.0, 3.04, 24.73], [-1.51, 4.27, 24.77], [-2.98, 1.45, 25.54], [-1.54, 1.41, 26.7], [-1.52, 4.38, 26.7], [-3.05, 4.35, 27.7], [-1.56, 1.42, 28.73], [-3.15, 2.76, 28.66], [-3.13, 0.12, 28.71], [-7.6, 1.22, 6.81], [-7.6, 4.52, 6.83], [-0.0, 5.78, 7.09], [-7.6, 2.87, 7.69], [-0.0, 2.85, 8.75], [-0.0, 5.8, 8.98], [-7.6, 5.77, 9.99], [-6.08, 2.96, 10.7], [-7.6, 4.15, 10.84], [-7.6, 1.57, 10.9], [-9.12, 2.75, 12.72], [-6.08, 0.14, 12.81], [-7.6, 1.35, 12.89], [-9.12, 4.34, 13.7], [-7.6, 4.3, 14.74], [-7.6, 1.48, 14.82], [0.0, 1.44, 15.86], [-7.6, 4.43, 16.67], [-9.12, 5.64, 16.75], [0.0, 3.03, 16.84], [-7.6, 4.21, 18.66], [-7.6, 1.6, 18.75], [-9.12, 2.81, 18.83], [-7.6, 5.8, 19.64], [0.0, 5.76, 20.68], [0.0, 2.94, 20.76], [-7.6, 2.9, 21.8], [-6.08, 0.08, 22.61], [-7.6, 1.29, 22.69], [-7.6, 4.49, 22.78], [-0.0, 5.68, 24.63], [-6.1, 3.06, 24.67], [-7.62, 4.27, 24.77], [-0.01, 1.45, 25.68], [-7.59, 1.42, 26.69], [-7.61, 4.39, 26.7], [-0.0, 4.38, 27.74], [-7.55, 1.44, 28.7], [-0.01, 2.77, 28.7], [-9.12, 0.1, 28.81], [-4.55, 0.17, 46.94], [-2.36, 4.44, 46.66], [-4.57, 2.93, 46.25], [-4.86, 1.37, 45.94], [-1.94, 1.3, 45.57], [-4.22, 1.04, 44.42], [-2.6, 0.85, 44.12], [-2.32, 5.08, 43.89], [-4.65, 3.61, 43.28], [-2.24, 1.87, 42.94], [-4.49, 4.79, 40.95], [-2.13, 0.71, 40.63], [-4.46, 2.16, 40.09], [-4.18, 3.72, 39.8], [-2.56, 3.86, 39.43], [-4.84, 4.16, 38.34], [-1.9, 4.31, 37.97], [-2.18, 0.06, 37.69], [-4.41, 1.51, 37.14], [-2.21, 3.24, 36.82], [-4.54, 0.44, 34.64], [-2.39, 4.44, 34.52], [-4.59, 3.08, 33.84], [-4.84, 1.53, 33.49], [-1.94, 1.32, 33.31], [-4.11, 1.2, 31.99], [-2.49, 0.79, 31.82], [-2.39, 4.99, 31.79], [-4.64, 3.86, 30.91], [-1.78, 1.64, 30.66], [0.01, 0.17, 46.94], [-6.92, 4.44, 46.66], [-0.01, 2.93, 46.25], [-0.3, 1.37, 45.94], [-6.5, 1.3, 45.57], [-8.78, 1.04, 44.42], [-7.16, 0.85, 44.12], [-6.88, 5.08, 43.89], [-0.09, 3.61, 43.28], [-6.8, 1.87, 42.94], [-9.05, 4.79, 40.95], [-6.69, 0.71, 40.63], [-9.02, 2.16, 40.09], [-8.74, 3.72, 39.8], [-7.12, 3.86, 39.43], [-0.28, 4.16, 38.34], [-6.46, 4.31, 37.97], [-6.74, 0.06, 37.69], [-8.97, 1.51, 37.14], [-6.77, 3.24, 36.82], [-0.1, 0.32, 34.94], [-6.9, 4.45, 34.49], [-9.07, 2.9, 33.95], [-0.34, 1.35, 33.74], [-6.44, 1.41, 33.09], [-8.79, 0.65, 32.41], [-7.25, 0.72, 31.82], [-6.81, 4.99, 31.68], [-0.08, 3.77, 31.16], [-7.29, 1.72, 30.58]], "largest_force_eV_per_A": 0.02}, "run_times": ["structure search with the learned potential PET-MAD and D3 (180 atoms): 329 s on 16 vCPUs (Intel Xeon).", "r²SCAN+rVV10 potentials and edges of a bulk crystal in our DFT code, 2 runs (10 to 20 atoms): 6 to 14 s each on 16 vCPUs (AMD EPYC).", "HSE06 band edges of a bulk crystal in our DFT code, 2 runs (10 to 20 atoms): 10 to 12 s each on 16 vCPUs (AMD EPYC).", "r²SCAN+rVV10 relaxation of a slab in our DFT code, 3 runs (60 to 180 atoms): 131 to 472 s each on 16 vCPUs (AMD EPYC, Intel Xeon).", "r²SCAN+rVV10 single point of a slab in our DFT code, 3 runs (60 to 180 atoms): 20 to 162 s each on 16 vCPUs (AMD EPYC)."]}